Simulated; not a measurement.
{"reaction": "MoCl4 + N2O → MoOCl4 + N2", "what": "Oxidation in the gas: N2O gives its O to the metal.", "about": "One reaction of two uncharged molecules in the gas. The first is a precursor for atomic layer or chemical vapour deposition, a fragment of one or the product of its earlier exchanges, and the other a co-reactant, etchant, by-product or radical that it may meet. Such reactions run where doses overlap, and are only analogues of those on a surface. The reaction was listed by rule, so the same pair may react faster in another way, and its molecules may never have been made. Each is taken as a monomer, though some, such as BH3 and many of Al's, dimerise. Formulas show which atoms are joined, and no multiple bonds.", "method": {"program": "PySCF 2.15.1, in Gaussian basis sets with density fitting. Elements beyond Kr have scalar-relativistic core potentials, and lighter ones no relativity.", "search": "The learned potential OrbMol-v2 searched each molecule's shapes, conformers and spins. It sought the path from random guesses with the bonds half made, and by drawing the free molecules together, and followed each saddle down on both sides. Isomers of one complex are taken to interconvert freely.", "structures": "The lowest few forms of each molecule and the lowest path's saddles were relaxed in ωB97X-D3(BJ), in def2-TZVP with def2-SVP on C and H. So were that path's intermediates, and the reactants' complex and the deepest one where the potential binds them by over 34 kJ/mol, in one whole spin. That functional also gave the harmonic vibrations (by finite differences), the dipoles, the Mayer bond orders and the Hirshfeld charges, whose free atoms are spherical, spin-restricted Hartree–Fock ones.", "energies": "Single points on those structures in def2-TZVPD, with no counterpoise correction. ωB97M-V is the main method, and each molecule has the spin that is lowest in it. Open shells are unrestricted, and so is a singlet saddle, pair's complex or molecule with a partly filled d shell, where ωB97X-D3(BJ) finds that lower. Those states were tested for stability only in that functional, from which the others start. The d⁰ molecules of Cr, Ru and Os were tested too, unless a doubt says otherwise, but are taken as open shells only where all four functionals prefer that by 8 kJ/mol or more, since exact exchange favours it. Other singlet molecules are restricted and untested. r²SCAN has no exact exchange, and usually puts barriers too low. Spin–orbit coupling is left out, but for the levels of free O, OH and halogen atoms, which are from separate first-order PBE0 runs in our DFT code.", "CCSD(T)": "On restricted Hartree–Fock orbitals with a frozen core, in def2-TZVPP, plus MP2's change on going to def2-QZVPP. It isn't extrapolated to a complete basis. Transition metals' outer s and p shells, and the d shells of Ga to Br and In to I, are correlated in these valence bases with no counterpoise correction, which overbinds their saddles and complexes (by up to 26 kJ/mol, or 39%, in a few tests in MP2).", "thermal_terms": "Ideal gases at 1 bar, of rigid rotors with unscaled harmonic vibrations, each in one conformer. The entropy of modes under about 100 cm⁻¹ is damped by Grimme's formula. All the methods share these terms.", "rates": "Transition-state theory from the free reactants over each saddle, with Eckart's tunnelling. That is in series with their meeting, as hard spheres 5 Å across, and with the products' parting, by detailed balance with such a meeting (or for a single product, with its falling apart at kT/h). They're forward rates, in the limit of high pressure, with any complex in a steady state. An error of 10 kJ/mol changes one eightfold at 300 °C. The shared entropies' error can be tenfold too, and isn't in the spread."}, "known_errors": ["Against measurements on small molecules, ωB97M-V missed three of our five marks. Its reaction enthalpies are off by 7 kJ/mol on average (8%) in 27 cases with no transition metal, which passed, and by 20 (24%) in 14 with one, which missed. Its 16 rates of abstraction are off threefold on average, which passed. Its 12 other rates are off twentyfold, and their changes between like cases by 106%, which missed. The worst are its only two of transition metals: Ti(NMe2)4 with NH3 is ten million times too slow, for no known reason, and Fe(CO)4 with H2, which changes spin, 20,000 times too fast. Its 20 activation energies are off by 7 kJ/mol (42%), which missed. In that order CCSD(T), which lacks that Ti case, is off by 6%, 16%, elevenfold, eightfold and 21%. Four more cases have no calculated rate. Nearly all the rates are of silanes and germanes, and none is of Mo, W, Ru, Rh or Ir, nor of an exchange between centres, a silylation, an addition to an oxo or a transfer of O.", "In 47 random cases with a rate, most of them small, a separate search from other random starts gave one over ten times higher in 1 (2%), by 300,000 times, and over ten times lower in 2.", "DFT refines only the potential's lowest saddle for a stage, unless that fails. "], "molecules": {"MoCl4": {"spin": "triplet", "other_spins_over_it_kJ_mol": {"singlet, as one determinant that mixes spins (⟨S²⟩ is 1.00 in ωB97M-V), so the pure spin's gap can be twice this": {"ωB97M-V": 33.9, "PW6B95-D3(BJ)": 32.3, "PBE0-D3(BJ)": 35.2, "r²SCAN-D4": 42.2}}, "charges_e": ["Mo +0.61"], "dipole_D": 0.01, "symmetry_number": 12}, "N2O": {"spin": "singlet", "reacting_bonds": ["N–O 1.18 Å, order 1.74"], "charges_e": ["N +0.22"], "dipole_D": 0.16, "symmetry_number": 1}, "MoOCl4": {"spin": "singlet", "reacting_bonds": ["Mo–O 1.63 Å, order 2.14"], "charges_e": ["Mo +0.82"], "dipole_D": 0.01, "symmetry_number": 4}, "N2": {"spin": "singlet", "dipole_D": 0.0, "symmetry_number": 2}}, "reaction_enthalpy_at_298_K_kJ_mol": {"ωB97M-V": -254.8, "PW6B95-D3(BJ)": -247.9, "PBE0-D3(BJ)": -231.5, "r²SCAN-D4": -269.4, "CCSD(T)": -304.6, "range": "73.1 kJ/mol, 28% of their mean size", "signs": "agree"}, "of_which_zero_point_kJ_mol": -4.6, "reaction_entropy_at_298_K_J_mol_K": -20.8, "ωB97M-V_reaction_free_energy_at_1_bar_kJ_mol": {"100 °C": -247.5, "200 °C": -246.3, "300 °C": -245.3, "400 °C": -244.4}, "paths": [{"whole_spin": "singlet", "tries": 616, "path": "The lowest found. A lower one may exist.", "stages": [{"saddle_between": "the reactants' complex and the products' complex, by descents in DFT", "imaginary_mode_cm-1": "1394i", "enthalpy_over_the_free_reactants_at_298_K_kJ_mol": {"ωB97M-V": 142.0, "PW6B95-D3(BJ)": 129.9, "PBE0-D3(BJ)": 136.5, "r²SCAN-D4": 93.3, "range": "48.7 kJ/mol, 39% of their mean size", "signs": "agree"}, "of_which_zero_point_kJ_mol": -4.9, "entropy_at_298_K_J_mol_K": -145.8, "parting": ["N–O 1.48 Å, order 0.71"], "forming": ["Mo–O 1.94 Å, order 0.86"], "other_bonds_between_the_two": ["Mo–N 3.00 Å, order 0.13"], "charge_on_the_first_reactants_atoms_e": -0.04, "spin_on_them": 0.1, "structure_Å": "Mo 0.00 0.00 0.00; Cl 2.18 -0.17 0.43; Cl 0.19 -1.39 -1.82; Cl -1.63 -1.26 0.85; Cl -0.65 1.81 -1.12; N -0.68 3.45 2.10; N -0.54 2.51 1.54; O -0.16 1.09 1.60"}]}, {"whole_spin": "triplet", "tries": 616, "path": "The lowest found. A lower one may exist.", "stages": [{"saddle_between": "the reactants' complex and the products' complex, by descents in DFT", "imaginary_mode_cm-1": "800i", "enthalpy_over_the_free_reactants_at_298_K_kJ_mol": {"ωB97M-V": 149.1, "PW6B95-D3(BJ)": 139.1, "PBE0-D3(BJ)": 138.5, "r²SCAN-D4": 104.3, "CCSD(T)": 134.6, "range": "44.8 kJ/mol, 34% of their mean size", "signs": "agree"}, "of_which_zero_point_kJ_mol": -7.7, "entropy_at_298_K_J_mol_K": -130.2, "parting": ["N–O 1.43 Å, order 0.80"], "forming": ["Mo–O 1.96 Å, order 0.85"], "charge_on_the_first_reactants_atoms_e": 0.15, "spin_on_them": 1.24, "structure_Å": "Mo 0.00 0.00 0.00; Cl 2.04 0.08 -0.89; Cl -0.56 -1.58 1.46; Cl -0.73 -1.26 -1.75; Cl -1.31 1.72 -0.40; N 2.21 2.69 1.53; N 1.17 2.24 1.52; O 0.73 0.89 1.59"}], "lowest_complexes_found": [{"what": "the products' complex", "enthalpy_over_the_free_reactants_at_298_K_kJ_mol": {"ωB97M-V": -165.5, "PW6B95-D3(BJ)": -151.3, "PBE0-D3(BJ)": -133.3, "r²SCAN-D4": -146.5, "range": "32.2 kJ/mol, 22% of their mean size", "signs": "agree"}, "entropy_at_298_K_J_mol_K": -93.0, "parting": ["N–O 3.24 Å, order 0.00"], "forming": ["Mo–O 1.63 Å, order 2.16"], "charge_on_the_first_reactants_atoms_e": 0.24, "spin_on_them": 2.04}, {"what": "the reactants' complex", "enthalpy_over_the_free_reactants_at_298_K_kJ_mol": {"ωB97M-V": -20.4, "PW6B95-D3(BJ)": -13.3, "PBE0-D3(BJ)": -11.4, "r²SCAN-D4": -12.9, "range": "9.0 kJ/mol, 62% of their mean size", "signs": "agree"}, "entropy_at_298_K_J_mol_K": -126.1, "parting": ["N–O 1.20 Å, order 1.47"], "forming": ["Mo–O 2.52 Å, order 0.16"], "charge_on_the_first_reactants_atoms_e": -0.12, "spin_on_them": 1.99}]}], "rates": {"whole_spin": "singlet", "°C": [100, 200, 300, 400], "log10_rate_constant_cm3_per_molecule_and_s": {"ωB97M-V": [-33.2, -29.1, -26.4, -24.3], "PW6B95-D3(BJ)": [-31.5, -27.8, -25.3, -23.4], "PBE0-D3(BJ)": [-32.5, -28.5, -25.9, -23.9], "r²SCAN-D4": [-26.4, -23.8, -21.9, -20.6], "range": [6.8, 5.3, 4.5, 3.7]}, "ωB97M-V_log10_chance_per_collision": [-23.8, -19.7, -17.0, -15.0], "ωB97M-V_limited_at_300_°C_by": "a saddle", "ωB97M-V_tunnelling_factor_at_the_highest_saddle": [5.0, 2.4, 1.8, 1.5]}, "doubts": ["N2O's saddles are easily missed. In 49 such reactions of carbonyls, half as many tries again raised three rates (6%) by two to six powers of ten, so a far faster path may exist.", "Some of these results are doubtful; see the notes after them."], "notes_on_the_results": {"doubts": ["The singlet saddle mixes spins (⟨S²⟩ is 0.41 in ωB97M-V, for 0), so one determinant describes it poorly, and nothing was projected out.", "CCSD(T) is unsure for the triplet saddle, whose T1 diagnostic is 0.050.", "The rate is the singlet path's, which the reactants in their lowest spins can reach only by a change of spin. That crossing wasn't calculated, and can make it far slower."]}, "run_times": ["search over shapes, conformers and spins, with the learned potential OrbMol-v2, 4 runs (2 to 6 atoms): 12 to 31 s each on 4 vCPUs (AMD EPYC, Intel Xeon).", "ωB97X-D3(BJ) relaxations and vibrations, and single points in four functionals, in PySCF (5 atoms): 1,090 s on 16 vCPUs (AMD EPYC).", "ωB97X-D3(BJ) relaxations and vibrations, and single points in four functionals, in PySCF, 2 runs (2 to 3 atoms): 9 to 39 s each on 4 vCPUs (AMD EPYC).", "ωB97X-D3(BJ) relaxations and vibrations, and single points in four functionals, in PySCF (6 atoms): 326 s on 8 vCPUs (AMD EPYC).", "search for a reaction's path, with the learned potential OrbMol-v2, 6 runs (8 atoms): 256 to 442 s each on 16 vCPUs (AMD EPYC, Intel Xeon).", "ωB97X-D3(BJ) saddle search and vibrations, and single points in four functionals, in PySCF, 2 runs (8 atoms): 4,236 to 4,798 s each on 8 vCPUs (AMD EPYC).", "ωB97X-D3(BJ) relaxation of a complex, its vibrations, and single points in four functionals, in PySCF, 2 runs (8 atoms): 1,243 to 2,495 s each on 8 vCPUs (AMD EPYC).", "CCSD(T) in a triple-zeta basis, and MP2 in that and a quadruple-zeta one, in PySCF (8 atoms): 8,542 s on 32 vCPUs (AMD EPYC).", "CCSD(T) in a triple-zeta basis, and MP2 in that and a quadruple-zeta one, in PySCF (5 atoms): 1,144 s on 16 vCPUs (Intel Xeon).", "CCSD(T) in a triple-zeta basis, and MP2 in that and a quadruple-zeta one, in PySCF, 2 runs (2 to 3 atoms): 11 to 19 s each on 4 vCPUs (AMD EPYC).", "CCSD(T) in a triple-zeta basis, and MP2 in that and a quadruple-zeta one, in PySCF (6 atoms): 504 s on 8 vCPUs (AMD EPYC)."]}